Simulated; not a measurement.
{"series": "Thermal ALD on NbSi₂(10-12) from Nb(N(CH3)2)5", "what_changes": "the co-reactant", "about": "These values are gathered from the members' own records, and the series may have further members that aren't given here. A pair of members is compared in the methods that have both. The methods disagree on it if two put it in opposite orders, each by more than any stated margin, and it's otherwise too close to tell if one is within that margin. Signs are counted likewise. A percentage is null where the mean size is within the margin. Agreement between methods doesn't show that they're right.", "quantities": [{"quantity": "the width of the film's window of self-limited growth up to 400 °C, in K (25 for each temperature in it)", "methods_and_checks": ["Our own mean-field simulations of thermal ALD on one face of the film, every 25 °C from 50 to 650 °C, with rate constants from plane-wave DFT: rev-vdW-DF2's structures and vibrations, and each functional's single points. Doses are 10 Pa of the precursor for 2 s and 100 Pa of each co-reactant for 10 s. optB88-vdW is close kin to rev-vdW-DF2, and RPBE has no dispersion, which can give a molecule a false barrier to landing. The model has only the film's own surface and buries free carbon only where a quantity says so, so it can miss the decomposition that ends a real window. It assumes that by-products never return, so that an uphill cycle can run, that a dose of Si or B limits itself, and that just one layer of a compound film can react in a cycle, and mixes freely. It also assumes that H and a co-reactant's own species don't crowd the precursor's, though in DFT's layers they do. Many windows rest on that, so a note gives rev-vdW-DF2's value with shared crowding where it differs. Each cycle has its own list of steps, whose choice can change a carbon-bearing precursor's growth hundreds of times, and decide whether there is any. A full layer can jam, since a step's products need their whole size in it, which can give a false lack of growth. Growth can be very sensitive to those sizes: making one residue 7% smaller cut one cycle's a hundredfold, and giving fragments that differ only in H their own sizes, in place of one, moved some onsets by over 200 K, in several functionals alike. Growth counts as the film's where it's near its composition, the precursor doesn't go on depositing with its residues, and no one foreign solid stays favoured, with over one atom a nm² of its foreign elements on the face, through all the doses (in unlimited growth, the precursor's) of the last cycle, or of most of the last ones where they swing. One usually is after some dose, so a real film may be impure. Growth doesn't count as self-limited where a longer dose of the precursor, or of a co-reactant with Al or Zn, was found to raise the deposit steeply, to several layers. All four functionals put every checked deposition from a halide, a carbonyl or RuO4 too far uphill, by about half of its enthalpy's mean size, so a lack of growth, or etching, may be false even where they agree. This model missed our pass mark against published processes (70% of each outcome right, and temperatures within 50 K, better than guessing their median and 75% in order). So did an earlier version, whose cases guided its changes. It ran at its own doses, on flat faces, and is fitted to no case, but wasn't built blind to any. Growth counted, self-limited or not, at any temperature that the paper tried, unless one foreign solid stayed favoured. The figures are rev-vdW-DF2's. Its new cases are too few for a pass. Of 6 processes that grew the metal, it grew it in 3, but all of those are just old cases with one more dose. In 6 that grew an oxide or a nitride, it grew no metal, but nothing else either. For 7 precursors, its temperatures of decomposition were a mean 219 K from the published ones (42% of the absolute temperature; +162 K with its sign), or 120 K (23%; +40 K) if their carbon can become graphite, against 85 K for guessing their median. Many of the published ones are only upper bounds, and one is disputed. On the old cases, which are no test of the changes, it grew the metal in 19 of the 24 that did (RPBE in 4, and rev-vdW-DF2 in 2 if every adsorbate crowds every other), and wrongly in 3 of the 11 that didn't. It was off by 78 K (16%; +58 K) in 18 lowest reported temperatures of growth, against 47 K for guessing, and by 267 K (50%; +255 K) in 8 of decomposition, or 126 K (24%; +37 K) with graphite, against 86 K. Temperatures outside 50 to 650 °C count as those ends, and without graphite 9 of the 15 precursors didn't decompose below 650 °C. Most of the processes that grew the metal burn the ligands of Ru, Rh or Ir, and none confirms the model's growth from a chloride, or of a silicide or an aluminide. The model also missed our pass mark on published processes for Co, Cu, Ni, Pt, W and four nitrides, with no silicide or aluminide among them. They were listed beforehand, but the model was then changed after runs on closely related cycles, and a few weren't calculated. In rev-vdW-DF2 it grew the metal in 13 of 15 that did (7 if every adsorbate crowds every other, and 4 in RPBE), though two of those were only a Cu precursor's own decomposition. The count stayed at 13 until more of nitrogen's steps were added, which made it 14, but that came after these results had been seen, so the gain is no test. It grew the metal in just 2 of 12 more that had been set aside as poorer tests. It grew a conducting nitride in 2 of 10 that did, and only from 450 °C. Of 28 that gave an oxide, another nitride or nothing, it wrongly grew the conductor in 11 (4 with that crowding), and nothing in 14. With O₂ or O₃ as the only co-reactant, all 12 processes of Co, Cu, Ni and W really gave oxides, but it gave the metal in 7. It was off by a mean 122 K (23% of the absolute temperature; +89 K with its sign) in 11 lowest reported temperatures of growth, most of all on the nitrides, against 79 K for guessing their median. In 11 temperatures of decomposition, many only bounds and none on Cu or Ni, it was off by 264 K (51%; +264 K), or 135 K (26%; +84 K) with graphite, against 66 K. Those figures count as 650 °C the 2 that didn't grow below that, and the 7 that didn't decompose (1 with graphite)."], "members": [{"member": "Si2Cl6 and then H2", "note": "Any metal from the precursor by itself grows at this compound face's rates, though it would soon cover the face, so such growth may be false. The precursor's carbon has no sink in the model's main runs, so any that stays shuts the face, and limits the growth by assumption. A lack of deposition by the precursor alone, or a window's upper end, is therefore no sign that it's stable. In the other limit, if its carbon can also become graphite with no barrier, which may be too easy, the precursor alone first goes on depositing at 475 °C in rev-vdW-DF2. Only bare C atoms and chains become graphite, so any other fragments can jam the face, and delay that by over 100 K. Near or below the simulated amounts of NH*, N* and Si*, DFT's layers rebuild the face or react, so their saturation is unsure, and a real face may go on reacting.", "rev-vdW-DF2": 0.0, "r²SCAN+rVV10": 0.0, "optB88-vdW": 0.0, "RPBE": 0.0}, {"member": "Si2H6", "note": "Any metal from the precursor by itself grows at this compound face's rates, though it would soon cover the face, so such growth may be false. The precursor's carbon has no sink in the model's main runs, so any that stays shuts the face, and limits the growth by assumption. A lack of deposition by the precursor alone, or a window's upper end, is therefore no sign that it's stable. In the other limit, if its carbon can also become graphite with no barrier, which may be too easy, the precursor alone first goes on depositing at 475 °C in rev-vdW-DF2. Only bare C atoms and chains become graphite, so any other fragments can jam the face, and delay that by over 100 K. Near or below the simulated amounts of NH*, N* and Si*, DFT's layers rebuild the face or react, so their saturation is unsure, and a real face may go on reacting.", "rev-vdW-DF2": 0.0, "r²SCAN+rVV10": 0.0, "optB88-vdW": 0.0, "RPBE": 0.0}, {"member": "Si3H8", "note": "Any metal from the precursor by itself grows at this compound face's rates, though it would soon cover the face, so such growth may be false. The precursor's carbon has no sink in the model's main runs, so any that stays shuts the face, and limits the growth by assumption. A lack of deposition by the precursor alone, or a window's upper end, is therefore no sign that it's stable. In the other limit, if its carbon can also become graphite with no barrier, which may be too easy, the precursor alone first goes on depositing at 475 °C in rev-vdW-DF2. Only bare C atoms and chains become graphite, so any other fragments can jam the face, and delay that by over 100 K. Near or below the simulated amounts of N* and Si*, DFT's layers rebuild the face or react, so their saturation is unsure, and a real face may go on reacting.", "rev-vdW-DF2": 0.0, "r²SCAN+rVV10": 0.0, "optB88-vdW": 0.0, "RPBE": 0.0}, {"member": "SiCl4 and then H2", "note": "Any metal from the precursor by itself grows at this compound face's rates, though it would soon cover the face, so such growth may be false. The precursor's carbon has no sink in the model's main runs, so any that stays shuts the face, and limits the growth by assumption. A lack of deposition by the precursor alone, or a window's upper end, is therefore no sign that it's stable. In the other limit, if its carbon can also become graphite with no barrier, which may be too easy, the precursor alone first goes on depositing at 475 °C in rev-vdW-DF2. Only bare C atoms and chains become graphite, so any other fragments can jam the face, and delay that by over 100 K. Near or below the simulated amounts of NH*, N* and Si*, DFT's layers rebuild the face or react, so their saturation is unsure, and a real face may go on reacting.", "rev-vdW-DF2": 0.0, "r²SCAN+rVV10": 0.0, "optB88-vdW": 0.0, "RPBE": 0.0}, {"member": "SiH2Cl2", "note": "Any metal from the precursor by itself grows at this compound face's rates, though it would soon cover the face, so such growth may be false. The precursor's carbon has no sink in the model's main runs, so any that stays shuts the face, and limits the growth by assumption. A lack of deposition by the precursor alone, or a window's upper end, is therefore no sign that it's stable. In the other limit, if its carbon can also become graphite with no barrier, which may be too easy, the precursor alone first goes on depositing at 475 °C in rev-vdW-DF2. Only bare C atoms and chains become graphite, so any other fragments can jam the face, and delay that by over 100 K. Near or below the simulated amounts of Cl*, NH*, N* and Si*, DFT's layers rebuild the face or react, so their saturation is unsure, and a real face may go on reacting.", "rev-vdW-DF2": 0.0, "r²SCAN+rVV10": 0.0, "optB88-vdW": 0.0, "RPBE": 0.0}, {"member": "SiH2I2", "note": "Any metal from the precursor by itself grows at this compound face's rates, though it would soon cover the face, so such growth may be false. The precursor's carbon has no sink in the model's main runs, so any that stays shuts the face, and limits the growth by assumption. A lack of deposition by the precursor alone, or a window's upper end, is therefore no sign that it's stable. In the other limit, if its carbon can also become graphite with no barrier, which may be too easy, the precursor alone first goes on depositing at 475 °C in rev-vdW-DF2. Only bare C atoms and chains become graphite, so any other fragments can jam the face, and delay that by over 100 K. Near or below the simulated amounts of NH*, N* and Si*, DFT's layers rebuild the face or react, so their saturation is unsure, and a real face may go on reacting.", "rev-vdW-DF2": 0.0, "r²SCAN+rVV10": 0.0, "optB88-vdW": 0.0, "RPBE": 0.0}, {"member": "SiH3CH3", "note": "Any metal from the precursor by itself grows at this compound face's rates, though it would soon cover the face, so such growth may be false. The precursor's carbon has no sink in the model's main runs, so any that stays shuts the face, and limits the growth by assumption. A lack of deposition by the precursor alone, or a window's upper end, is therefore no sign that it's stable. In the other limit, if its carbon can also become graphite with no barrier, which may be too easy, the precursor alone first goes on depositing at 475 °C in rev-vdW-DF2. Only bare C atoms and chains become graphite, so any other fragments can jam the face, and delay that by over 100 K. Near or below the simulated amounts of N* and Si*, DFT's layers rebuild the face or react, so their saturation is unsure, and a real face may go on reacting.", "rev-vdW-DF2": 0.0, "r²SCAN+rVV10": 0.0, "optB88-vdW": 0.0, "RPBE": 0.0}, {"member": "SiH3Cl", "note": "Any metal from the precursor by itself grows at this compound face's rates, though it would soon cover the face, so such growth may be false. The precursor's carbon has no sink in the model's main runs, so any that stays shuts the face, and limits the growth by assumption. A lack of deposition by the precursor alone, or a window's upper end, is therefore no sign that it's stable. In the other limit, if its carbon can also become graphite with no barrier, which may be too easy, the precursor alone first goes on depositing at 475 °C in rev-vdW-DF2. Only bare C atoms and chains become graphite, so any other fragments can jam the face, and delay that by over 100 K. Near or below the simulated amounts of NH*, N*, Si* and SiCl*, DFT's layers rebuild the face or react, so their saturation is unsure, and a real face may go on reacting.", "rev-vdW-DF2": 0.0, "r²SCAN+rVV10": 0.0, "optB88-vdW": 0.0, "RPBE": 0.0}, {"member": "SiH3N(CH3)2", "note": "Any metal from the precursor by itself grows at this compound face's rates, though it would soon cover the face, so such growth may be false. The precursor's carbon has no sink in the model's main runs, so any that stays shuts the face, and limits the growth by assumption. A lack of deposition by the precursor alone, or a window's upper end, is therefore no sign that it's stable. In the other limit, if its carbon can also become graphite with no barrier, which may be too easy, the precursor alone first goes on depositing at 475 °C in rev-vdW-DF2. Only bare C atoms and chains become graphite, so any other fragments can jam the face, and delay that by over 100 K. Near or below the simulated amounts of Si*, DFT's layers rebuild the face or react, so their saturation is unsure, and a real face may go on reacting.", "rev-vdW-DF2": 0.0, "r²SCAN+rVV10": 0.0, "optB88-vdW": 0.0, "RPBE": 0.0}, {"member": "SiH4", "note": "Any metal from the precursor by itself grows at this compound face's rates, though it would soon cover the face, so such growth may be false. The precursor's carbon has no sink in the model's main runs, so any that stays shuts the face, and limits the growth by assumption. A lack of deposition by the precursor alone, or a window's upper end, is therefore no sign that it's stable. In the other limit, if its carbon can also become graphite with no barrier, which may be too easy, the precursor alone first goes on depositing at 475 °C in rev-vdW-DF2. Only bare C atoms and chains become graphite, so any other fragments can jam the face, and delay that by over 100 K. Near or below the simulated amounts of N* and Si*, DFT's layers rebuild the face or react, so their saturation is unsure, and a real face may go on reacting.", "rev-vdW-DF2": 0.0, "r²SCAN+rVV10": 0.0, "optB88-vdW": 0.0, "RPBE": 0.0}, {"member": "SiH4 and then H2", "note": "Any metal from the precursor by itself grows at this compound face's rates, though it would soon cover the face, so such growth may be false. The precursor's carbon has no sink in the model's main runs, so any that stays shuts the face, and limits the growth by assumption. A lack of deposition by the precursor alone, or a window's upper end, is therefore no sign that it's stable. In the other limit, if its carbon can also become graphite with no barrier, which may be too easy, the precursor alone first goes on depositing at 475 °C in rev-vdW-DF2. Only bare C atoms and chains become graphite, so any other fragments can jam the face, and delay that by over 100 K. Near or below the simulated amounts of NH*, N* and Si*, DFT's layers rebuild the face or react, so their saturation is unsure, and a real face may go on reacting.", "rev-vdW-DF2": 0.0, "r²SCAN+rVV10": 0.0, "optB88-vdW": 0.0, "RPBE": 0.0}, {"member": "SiHCl3 and then H2", "note": "Any metal from the precursor by itself grows at this compound face's rates, though it would soon cover the face, so such growth may be false. The precursor's carbon has no sink in the model's main runs, so any that stays shuts the face, and limits the growth by assumption. A lack of deposition by the precursor alone, or a window's upper end, is therefore no sign that it's stable. In the other limit, if its carbon can also become graphite with no barrier, which may be too easy, the precursor alone first goes on depositing at 475 °C in rev-vdW-DF2. Only bare C atoms and chains become graphite, so any other fragments can jam the face, and delay that by over 100 K. Up to 400 °C the film is etched as NbCl4 in only some functionals (350 to 400 °C in rev-vdW-DF2; 325 to 400 °C in optB88-vdW), so that may be their error. Near or below the simulated amounts of Cl*, NH*, N* and Si*, DFT's layers rebuild the face or react, so their saturation is unsure, and a real face may go on reacting.", "rev-vdW-DF2": 0.0, "r²SCAN+rVV10": 0.0, "optB88-vdW": 0.0, "RPBE": 0.0}], "agreement": {"margin": 25.0, "all methods but RPBE": {"on_each_member's_sign": {"agree": 0, "disagree": 0, "too_close_to_tell": 12}, "on_each_pair's_order": {"agree": 0, "disagree": 0, "too_close_to_tell": 66}}, "all methods": {"on_each_member's_sign": {"agree": 0, "disagree": 0, "too_close_to_tell": 12}, "on_each_pair's_order": {"agree": 0, "disagree": 0, "too_close_to_tell": 66}}, "r²SCAN+rVV10 against rev-vdW-DF2": {"on_each_member's_sign": {"agree": 0, "disagree": 0, "too_close_to_tell": 12}, "on_each_pair's_order": {"agree": 0, "disagree": 0, "too_close_to_tell": 66}, "mean_difference": 0.0, "mean_absolute_difference_as_percent_of_the_mean_size": null, "mean_absolute_difference_in_changes_between_members_as_percent_of_their_mean_size": null}, "optB88-vdW against rev-vdW-DF2": {"on_each_member's_sign": {"agree": 0, "disagree": 0, "too_close_to_tell": 12}, "on_each_pair's_order": {"agree": 0, "disagree": 0, "too_close_to_tell": 66}, "mean_difference": 0.0, "mean_absolute_difference_as_percent_of_the_mean_size": null, "mean_absolute_difference_in_changes_between_members_as_percent_of_their_mean_size": null}, "RPBE against rev-vdW-DF2": {"on_each_member's_sign": {"agree": 0, "disagree": 0, "too_close_to_tell": 12}, "on_each_pair's_order": {"agree": 0, "disagree": 0, "too_close_to_tell": 66}, "mean_difference": 0.0, "mean_absolute_difference_as_percent_of_the_mean_size": null, "mean_absolute_difference_in_changes_between_members_as_percent_of_their_mean_size": null}}}]}